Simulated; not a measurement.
{"formula": "RaPd(SeO3)2", "space_group": "C2/c", "property": "Bader charges", "method": {"name": "r²SCAN, with Bader's analysis of the density", "program": "our DFT code", "known_error": "In our tests on over 100 crystals, our DFT code's and VASP's mean charges of an element differed by 0.01 e in the median, and by about 0.3 e at most, in perchlorates, where our DFT code's match a calculation with all the electrons."}, "notes": ["Sites are numbered by element in the order of the structure's list, and are given only where an element's atoms differ by 0.05 e or more.", "A Bader charge is not an oxidation state: in a salt it's usually smaller, and in an alloy it also counts how the atoms share the space.", "Our own script averages the atoms' charges, and gives any maximum of the density on a bond between two like atoms of a non-metal or metalloid to those atoms.", "The values leave out spin–orbit coupling.", "The remaining notes are on the crystal's structure and ground state.", "Nearly all the compounds of Ra from which the hull is built are copies of like elements' compounds, so a missing competing phase is likelier than usual.", "In our tests on compounds of Rh, Ir, Pd, Pt or Au with oxygen or a halogen, the gap in r²SCAN was typically 30 to 50% narrower than HSE06's, which may itself be too wide."], "values": {"mean_charges_e": {"Ra": 1.74, "Pd": 0.92, "Se": 2.02, "O": -1.12}, "charges_of_unlike_sites_e": {"O1": -1.09, "O2": -1.07, "O3": -1.19}, "mean_basin_volumes_Å3": {"Ra": 29.5, "Pd": 18.5, "Se": 16.0, "O": 16.2}}, "structure": {"cell": {"a": 8.369, "b": 5.254, "c": 16.349, "beta": 91.38}, "sites": [["Ra", "4e", 0, 0.0194, 0.25], ["Pd", "4a", 0, 0, 0], ["Se", "8f", 0.1312, 0.4914, 0.0909], ["O", "8f", 0.0294, 0.224, 0.5986], ["O", "8f", 0.032, 0.2878, 0.4196], ["O", "8f", 0.1778, 0.4533, 0.1906]], "relaxed_in": "r²SCAN", "starting_structure": "a guess, made by putting other elements into another crystal's structure, with its cell estimated from like compounds, by learned potentials and a fit to DFT's volumes"}, "ground_state": {"method": "r²SCAN", "program": "our DFT code", "energy_above_hull_meV_per_atom": 2, "magnetic_order": "none"}, "run_times": {"this_property": ["Our DFT code, r²SCAN single point with Bader charges (20 atoms, 120 k-points): 25 s on 16 vCPUs (Intel Xeon)."]}}